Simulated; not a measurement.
{"film": "amorphous In–Zn oxide (In:Zn = 5:1)", "defect": "an added H₂ molecule", "series": "H₂ molecules in amorphous In–Zn oxide (In:Zn = 5:1), from site to site", "method": "Plane-wave PAW DFT in our DFT code, at the one k-point (¼, ¼, ¼) and at the film's own fixed lattice. r²SCAN found the structures, with the middle of a smooth cutoff at 330 eV in the searches and then at 540 eV. HSE06, DD-PBE0 and HISS are single points at those structures, at 510 eV. DD-PBE0 has 1/ε∞ = 0.244 of exact exchange, by the film's calculated ε∞, and HISS is a double range-separated hybrid. An even number of electrons was relaxed without spin, and then tested for a lower magnetic state in r²SCAN, but in the hybrids only at saddles with a narrow gap. \"HSE06, relaxed\" is no single point, but has each structure converged again in HSE06. At each charge DFT relaxed starting structures about the site, and for a full shell that stayed there a learned potential proposed more. The lowest form at the site was taken, which needn't be the lowest in the cell. Where hops were searched, it then settled, step by step, into any lower minimum that it reaches with its electrons kept, either over less than 0.2 eV or, if that minimum is no hop away, by a way no higher than its lowest hop. Values are for the settled form unless they say otherwise. Only intact H₂ was searched, and a split pair may lie lower. Its turning is treated as a harmonic vibration, which is crude in a wide void. A hop moves an O or H by over 1.5 Å to another site, or changes what an H is bonded to. It keeps any trapped electrons at every minimum and saddle on its way, and in r²SCAN has a barrier back of at least 0.15 eV. Its barrier is r²SCAN's highest saddle over the start, with no zero-point energy or correction for images. Where it has several, those within 0.1 eV of that one were tested too, and some lower ones, as where its prefactor is large. Its rate adds the waiting time over any of them that lengthens the wait by a quarter or more in some method. An untested one may still be the slowest. A rate is along that one way, and counts no time in any minimum but the start. A hop's end may fall further. A single hop may be undone, so these aren't the activation energies of diffusion. Climbing-image nudged elastic bands (NEBs) ran towards the likeliest neighbouring minima. A saddle was sought at each hump, and any that converged was relaxed down both sides, until saddles, or NEBs with no hump, joined the two ends, or a few rounds had run. The lowest hops found are given, with each sort of end in turn. Rates are from harmonic transition-state theory with quantum modes and no thermal expansion, times Skodje and Truhlar's tunnelling factor for a parabolic barrier. A prefactor is one saddle's rate divided by exp(−barrier/kT), so it includes the zero-point energy, which the barrier leaves out. Every method's rate has r²SCAN's prefactor, in which any other mode within 15 cm⁻¹ of zero counts as 15. The modes are the whole cell's, at the lower cutoff. Structures and charges are r²SCAN's. In, Ga and Zn count as bonded to O within 2.65, 2.35 and 2.5 Å, and to H within 2.45, 2.2 and 2.25. A bond to O is broken or made if it passes that by 0.15 Å on both sides. Coordinates are in Å from the O, the vacant site, the H or the middle of two H.", "film's_making": "The film is modelled by 7 cubic, periodic and stoichiometric cells of 174 atoms, with no surface and no hydrogen of their own. A learned potential cooled each from a melt, at 30 K/ps from 1,900 to 700 K, at no pressure. Most compositions were cooled more slowly, but those like this one then tend to crystallise. 1 more of this film's cells was dropped for beginning to crystallise. r²SCAN relaxed the cells to zero pressure, though a cube keeps a shear stress of about 1 GPa, and aged them: it put a vacancy (neutral, and +2) or a proton at each O, or a hydride beside each metal atom, relaxed, undid that and relaxed again, and kept any form that was over 0.04 eV lower with no O–O or metal–metal bond. A wider search can still find lower ones. A sputtered or ALD film isn't made so, and its structure may differ.", "known_errors": "At 34 sites r²SCAN's search was repeated with twice the effort and another seed. Of their 50 lowest barriers, 37 stayed within 0.05 eV. The rest moved by a median of 24%, and three several-fold, mostly as the defect began in another form. At the full cutoff and with opposite finite differences, 12 hops' r²SCAN prefactors moved by 0.08 of a decade (root mean square; 20%), but the harmonic approximation itself wasn't tested. Converged again in cells eight times as large, in r²SCAN at the lower cutoff, 61 barriers moved by 0.10 eV (root mean square; 12% of their mean), and most where the defect rearranges the film widely. Nine more had saddles whose filled level lay over r²SCAN's conduction edge or within 0.3 eV of it, and at least four of those ionised. Even with their electrons kept at the defect, the nine fell by 25% on average (17% in HSE06 at those structures), and two by over 75%. At the same structures, 31 r²SCAN barriers differed in VASP by 0.05 eV (root mean square; 6%). Against the RPA at the same structures, 36 barriers of defects with H were on average 12% lower in r²SCAN, and 7 to 8% in HSE06 and DD-PBE0, while HISS's scattered by 12%. For 24 of bare vacancies, the root mean square difference was 5% in HSE06 and DD-PBE0, 10% in r²SCAN and 14% in HISS.", "lab_check": "We found no measured barrier or rate that is known to be this defect's, so these values are unchecked. Models of films' anneals and transistors' drift that were built on like calculations have missed their tests against measurements.", "cell": {"atoms": "In60 Zn12 O102", "side_Å": 13.3, "film's_density_g/cm³": 6.63}, "site": "cell 1, site 146, an O that was chosen beside its cell's widest void", "charges": [{"charge": "0", "start": {"hydrogen_is": "one H on metal and a hydroxyl", "hydrogen": [{"nearest_O_Å": 0.97, "next_O_Å": 2.86, "between_those_O_Å": 3.54, "nearest_O's_metals": "In at 2.17 Å (5 O), In at 2.30 Å (5 O), In at 2.36 Å (5 O)", "other_H_Å": 2.369, "Bader_charge_e": 0.6}, {"nearest_O_Å": 2.648, "its_metals": "In at 1.83 Å (4 O)", "other_H_Å": 2.369, "Bader_charge_e": -0.45}]}, "search": "66 relaxations at neighbouring places, 51 NEBs and 56 saddles", "hops": [{"hop": "the proton moves to another O", "saddles_on_the_way": 1, "places_move,_whichever_atoms_take_them,_by_Å": {"the hydroxyl's O": 3.35, "the proton": 1.82, "the hydride": 0.18}, "film's_change": {"furthest_move": "O by 0.22 Å"}, "saddle": {"its_unstable_mode_moves_most": "H", "hydrogen": [{"nearest_O_Å": 1.139, "next_O_Å": 1.4, "between_those_O_Å": 2.53, "nearest_O's_metals": "In at 2.20 Å (5 O), In at 2.23 Å (5 O), In at 2.31 Å (5 O)", "other_H_Å": 2.993, "Bader_charge_e": 0.63}, {"nearest_O_Å": 2.502, "its_metals": "In at 1.86 Å (4 O), Zn at 2.02 Å (4 O), Zn at 2.24 Å (4 O)", "other_H_Å": 2.993, "Bader_charge_e": -0.45}], "atoms_within_3.5_Å_of_the_moving_H_xyz": "H 0.00 0.00 0.00; O -0.98 0.57 0.15; O 1.18 -0.75 0.07; In -2.01 -0.84 1.53; O 0.88 1.26 2.26; In -0.45 2.49 1.31; In 2.47 0.03 1.57; In 1.90 -1.40 -1.81; H 0.50 -0.74 -2.86; In -2.83 1.23 -0.83; O -0.95 -0.46 3.25", "imaginary_wavenumber_cm⁻¹": 656}, "end": {"hydrogen_is": "one H on metal and a hydroxyl", "hydrogen": [{"nearest_O_Å": 0.972, "next_O_Å": 2.45, "between_those_O_Å": 3.35, "nearest_O's_metals": "In at 2.23 Å (6 O), In at 2.26 Å (4 O), In at 2.42 Å (6 O)", "other_H_Å": 2.748, "Bader_charge_e": 0.58}, {"nearest_O_Å": 2.616, "its_metals": "In at 1.79 Å (4 O)", "other_H_Å": 2.748, "Bader_charge_e": -0.41}]}, "end_over_the_start_eV": {"r²SCAN": -0.09, "HSE06": -0.11, "DD-PBE0": -0.11, "HISS": -0.08, "HSE06, relaxed": -0.11}, "barrier_eV": {"r²SCAN": 0.6, "HSE06": 0.65, "DD-PBE0": 0.65, "HISS": 0.84, "HSE06, relaxed": 0.64}, "barrier's_range_across_methods": {"eV": 0.25, "percent_of_their_mean": 37}, "zero-point_change_eV": -0.14, "rates": {"100 °C": {"prefactor_THz": 550.0, "log10_of_the_rate_per_second": {"r²SCAN": 6.7, "HSE06": 6.0, "DD-PBE0": 5.9, "HISS": 3.3, "HSE06, relaxed": 6.1}, "range_in_decades": 3.3, "H's_rate_over_D's": 3.6}, "250 °C": {"prefactor_THz": 170.0, "log10_of_the_rate_per_second": {"r²SCAN": 8.5, "HSE06": 7.9, "DD-PBE0": 7.9, "HISS": 6.1, "HSE06, relaxed": 8.1}, "range_in_decades": 2.4, "H's_rate_over_D's": 2.6}, "400 °C": {"prefactor_THz": 87.0, "log10_of_the_rate_per_second": {"r²SCAN": 9.5, "HSE06": 9.1, "DD-PBE0": 9.1, "HISS": 7.6, "HSE06, relaxed": 9.2}, "range_in_decades": 1.9, "H's_rate_over_D's": 2.2}}}, {"hop": "the proton moves to another O", "saddles_on_the_way": 1, "places_move,_whichever_atoms_take_them,_by_Å": {"the hydroxyl's O": 3.26, "the proton": 1.8, "the hydride": 0.34}, "film's_change": {"furthest_move": "O by 0.54 Å", "move_over_0.5_Å": "1 O"}, "saddle": {"its_unstable_mode_moves_most": "H", "hydrogen": [{"nearest_O_Å": 1.237, "next_O_Å": 1.27, "between_those_O_Å": 2.51, "nearest_O's_metals": "Zn at 2.08 Å (4 O), In at 2.19 Å (6 O), In at 2.29 Å (5 O)", "other_H_Å": 2.861, "Bader_charge_e": 0.61}, {"nearest_O_Å": 2.635, "its_metals": "In at 1.84 Å (4 O), Zn at 1.96 Å (4 O)", "other_H_Å": 2.861, "Bader_charge_e": -0.44}], "atoms_within_3.5_Å_of_the_moving_H_xyz": "H 0.00 0.00 0.00; O 0.85 0.59 -0.68; O -0.87 -0.48 0.80; In -0.44 1.04 2.29; Zn 1.12 -0.56 -2.39; O -0.94 2.51 0.87; In -2.83 -0.18 0.14; H 0.56 -2.28 -1.64; In 0.65 2.76 -0.52; O -0.85 -0.44 -2.90; In 3.07 0.52 -0.13; O 0.90 -0.29 3.18; O -2.91 1.16 -1.35; O 2.89 -1.04 -1.58", "imaginary_wavenumber_cm⁻¹": 1185}, "end": {"hydrogen_is": "one H on metal and a hydroxyl", "hydrogen": [{"nearest_O_Å": 0.978, "next_O_Å": 2.22, "between_those_O_Å": 3.2, "nearest_O's_metals": "Zn at 2.11 Å (4 O), In at 2.20 Å (6 O), In at 2.40 Å (5 O)", "other_H_Å": 2.792, "Bader_charge_e": 0.59}, {"nearest_O_Å": 2.604, "its_metals": "In at 1.84 Å (4 O), Zn at 1.92 Å (4 O)", "other_H_Å": 2.792, "Bader_charge_e": -0.44}]}, "end_over_the_start_eV": {"r²SCAN": 0.13, "HSE06": 0.08, "DD-PBE0": 0.08, "HISS": 0.08, "HSE06, relaxed": 0.08}, "barrier_eV": {"r²SCAN": 0.62, "HSE06": 0.64, "DD-PBE0": 0.64, "HISS": 0.76, "HSE06, relaxed": 0.64}, "barrier's_range_across_methods": {"eV": 0.14, "percent_of_their_mean": 22}, "zero-point_change_eV": -0.12, "rates": {"100 °C": {"prefactor_THz": 570.0, "log10_of_the_rate_per_second": {"r²SCAN": 6.4, "HSE06": 6.2, "DD-PBE0": 6.2, "HISS": 4.5, "HSE06, relaxed": 6.2}, "range_in_decades": 2.0, "H's_rate_over_D's": 6.2}, "250 °C": {"prefactor_THz": 120.0, "log10_of_the_rate_per_second": {"r²SCAN": 8.1, "HSE06": 7.9, "DD-PBE0": 7.9, "HISS": 6.7, "HSE06, relaxed": 7.9}, "range_in_decades": 1.4, "H's_rate_over_D's": 3.4}, "400 °C": {"prefactor_THz": 55.0, "log10_of_the_rate_per_second": {"r²SCAN": 9.1, "HSE06": 9.0, "DD-PBE0": 9.0, "HISS": 8.0, "HSE06, relaxed": 9.0}, "range_in_decades": 1.1, "H's_rate_over_D's": 2.6}}}, {"hop": "from one H on metal and a hydroxyl to H₂", "saddles_on_the_way": 3, "H_moves_Å": [6.1, 3.38], "film's_change": {"furthest_move": "O by 0.56 Å", "move_over_0.5_Å": "1 O"}, "saddle": {"its_unstable_mode_moves_most": "H", "hydrogen": [{"nearest_O_Å": 1.992, "its_metals": "Zn at 2.12 Å (4 O), In at 2.16 Å (4 O)", "other_H_Å": 0.777, "Bader_charge_e": -0.21}, {"nearest_O_Å": 1.601, "other_H_Å": 0.777, "Bader_charge_e": 0.18}], "atoms_within_3.5_Å_of_the_moving_H_xyz": "H 0.00 0.00 0.00; H -0.14 -0.56 -0.52; O 0.26 1.21 1.56; Zn -0.47 2.07 -0.02; In 0.19 -0.85 1.97; O -0.32 -1.32 -1.92; O -0.36 1.95 -2.03; O -0.32 -2.67 1.01; O -2.47 1.77 -0.30; O 2.22 -1.24 1.70; In 0.62 0.37 -3.10; Zn -3.47 0.15 0.12", "imaginary_wavenumber_cm⁻¹": 377}, "end": {"hydrogen_is": "H₂", "hydrogen": [{"nearest_O_Å": 2.348, "other_H_Å": 0.745, "Bader_charge_e": -0.01}, {"nearest_O_Å": 2.334, "other_H_Å": 0.745, "Bader_charge_e": -0.01}]}, "end_over_the_start_eV": {"r²SCAN": 0.72, "HSE06": 0.81, "DD-PBE0": 0.8, "HISS": 0.83, "HSE06, relaxed": 0.8}, "barrier_eV": {"r²SCAN": 1.43, "HSE06": 1.45, "DD-PBE0": 1.45, "HISS": 1.48, "HSE06, relaxed": 1.45}, "barrier's_range_across_methods": {"eV": 0.05, "percent_of_their_mean": 3}, "zero-point_change_eV": -0.01, "rates": {"100 °C": {"prefactor_THz": 1.1, "log10_of_the_rate_per_second": {"r²SCAN": -7.3, "HSE06": -7.5, "DD-PBE0": -7.5, "HISS": -7.9, "HSE06, relaxed": -7.6}, "range_in_decades": 0.7, "H's_rate_over_D's": 1.7}, "250 °C": {"prefactor_THz": 0.98, "log10_of_the_rate_per_second": {"r²SCAN": -1.8, "HSE06": -1.9, "DD-PBE0": -1.9, "HISS": -2.3, "HSE06, relaxed": -2.0}, "range_in_decades": 0.5, "H's_rate_over_D's": 1.5}, "400 °C": {"prefactor_THz": 0.92, "log10_of_the_rate_per_second": {"r²SCAN": 1.3, "HSE06": 1.1, "DD-PBE0": 1.1, "HISS": 0.9, "HSE06, relaxed": 1.1}, "range_in_decades": 0.4, "H's_rate_over_D's": 1.5}}}]}], "note_on_the_runs": "A run of rough relaxations has up to four, with the time of all and the steps of the longest.", "run_times": ["rough r²SCAN relaxations of a search, in our DFT code, 18 runs (176 atoms): 107 to 728 s each on 8 vCPUs (AMD EPYC).", "rough r²SCAN bands, with their saddles and descents, in our DFT code, 51 runs (176 atoms): 182 to 4,719 s each on 8 vCPUs (AMD EPYC, Intel Xeon).", "r²SCAN saddle search and single point, in our DFT code, 3 runs (176 atoms): 280 to 803 s each on 8 vCPUs (AMD EPYC, Intel Xeon).", "single points in HSE06, DD-PBE0, HISS, with the search for lower states, in our DFT code, 3 runs (176 atoms): 1,166 to 3,583 s each on 16 vCPUs (AMD EPYC, Intel Xeon).", "HSE06 saddle search and single point, in our DFT code (176 atoms): 41 s on one H100.", "r²SCAN relaxation and single point, in our DFT code, 3 runs (176 atoms): 186 to 437 s each on 8 vCPUs (AMD EPYC, Intel Xeon).", "single points in HSE06, DD-PBE0, HISS, with the search for lower states, in our DFT code, 3 runs (176 atoms): 41 to 55 s each on one H100.", "HSE06 relaxation and single point, in our DFT code, 3 runs (176 atoms): 585 to 1,428 s each on 16 vCPUs (AMD EPYC, Intel Xeon).", "the whole cell's rough r²SCAN force constants, by finite differences, in our DFT code, 4 runs (176 atoms): 13,283 to 16,555 s each on 4 vCPUs (AMD EPYC).", "HSE06 saddle search and single point, in our DFT code, 2 runs (176 atoms): 1,244 to 1,539 s each on 16 vCPUs (AMD EPYC, Intel Xeon)."]}